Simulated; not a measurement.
{"solid": "VB", "about": "A crystal that was calculated as a possible film or rival in conductors' atomic layer deposition. It may be unstable, or no solid at these temperatures. It was relaxed from a database's structure, with no shaking. No other forms were searched, so this needn't be the lowest or the usual one.", "method": "Plane-wave PAW DFT, with no Hubbard U or spin–orbit coupling. rev-vdW-DF2 made the structures, and the other functionals are single points on those. Each energy had a search for lower electronic states, and is extrapolated to no smearing. optB88-vdW is close kin to rev-vdW-DF2, so their agreement shows little, and RPBE has no dispersion, which leaves layered and molecular crystals strained or unbound. Every functional's thermal terms come from rev-vdW-DF2's harmonic phonons (by phonopy), at a fixed volume, with no electronic, magnetic or configurational entropy. Melting, sublimation and other changes of phase are ignored.", "lab_check": "This sort of solid hasn't been checked against measurements here.", "formation_in_eV_an_atom": {"from": "solid V and α-boron", "static_energy": {"rev-vdW-DF2": -0.856, "r²SCAN+rVV10": -0.931, "optB88-vdW": -0.813, "RPBE": -0.845}, "agreement_on_that": "The methods agree on the sign, and range over 0.12 eV an atom, or 14% of their mean.", "enthalpy_at_298_K": {"rev-vdW-DF2": -0.857, "r²SCAN+rVV10": -0.933, "optB88-vdW": -0.815, "RPBE": -0.847}, "free_energy_at_200_°C": {"rev-vdW-DF2": -0.825, "r²SCAN+rVV10": -0.901, "optB88-vdW": -0.783, "RPBE": -0.815}, "free_energy_at_300_°C": {"rev-vdW-DF2": -0.818, "r²SCAN+rVV10": -0.894, "optB88-vdW": -0.776, "RPBE": -0.808}, "free_energy_at_400_°C": {"rev-vdW-DF2": -0.812, "r²SCAN+rVV10": -0.887, "optB88-vdW": -0.769, "RPBE": -0.801}}, "in_rev-vdW-DF2": {"space_group": "Cmcm (63)", "volume_in_Å³_an_atom": 8.99, "shortest_distances_in_Å": {"B–B": 1.787, "B–V": 2.227, "V–V": 2.677}, "structure": {"cell": {"a_Å": 4.283, "b_Å": 4.283, "c_Å": 2.958, "alpha": 90.0, "beta": 90.0, "gamma": 138.491}, "fractional_positions": "V 0.1479 0.8521 0.7500; V 0.8521 0.1479 0.2500; B 0.4374 0.5626 0.7500; B 0.5626 0.4374 0.2500"}, "phonons": {"atoms_in_the_supercell": 48, "highest_in_cm⁻¹_with_no_LO–TO_splitting": 806, "zero_point_energy_in_eV_an_atom": 0.087, "entropy_at_298_K_in_J/K_a_mole_of_formula_units": 23.7}}, "run_times": ["rev-vdW-DF2 relaxation of a crystal (4 atoms): 21 s on 16 vCPUs (Intel Xeon).", "rev-vdW-DF2 single point, with a search for lower electronic states (4 atoms): 14 s on 16 vCPUs (AMD EPYC).", "r²SCAN+rVV10 single point, with a search for lower electronic states (4 atoms): 20 s on 16 vCPUs (AMD EPYC).", "optB88-vdW single point, with a search for lower electronic states (4 atoms): 22 s on 16 vCPUs (Intel Xeon).", "RPBE single point, with a search for lower electronic states (4 atoms): 16 s on 16 vCPUs (Intel Xeon).", "rev-vdW-DF2 forces for phonopy's finite displacements, in the DFT code (48 atoms): 88 s on 16 vCPUs (Intel Xeon)."]}